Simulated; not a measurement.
{"formula": "KNaCeF6", "space_group": "P-3", "property": "orbital make-up of the electronic states", "method": {"name": "r²SCAN, with Löwdin's projections of the states", "program": "our DFT code", "known_error": "In our tests on 61 crystals, our DFT code and VASP agreed within 0.05 eV on a centre and 1 point on a share nine times in ten, but another choice of orbitals often changes a share by 10 to 60% of itself, and typically moves a centre by 0.1 eV, or by 0.3 for an early metal's d and 0.7 for a metal's p."}, "notes": ["Our DFT code projects the states on free atoms' orbitals, made orthogonal by Löwdin's method, and our own script averages over energy, so counts and shares are approximate.", "A shell's centre is the mean energy of the middle 80% of its filled states, over all its element's atoms, and its marks are the means around their 10% and 90% points. Its count includes its share of the bonds, so a formally empty shell has one too.", "What a shell has below the lowest energy that is counted, as in the 2s bands of N, O and F, is left out, so its count can be short.", "Energies are from the valence-band top, and states are counted down to −12 eV, or −17 for K 3p. A shell may have gaps between its marks, so its centre is a mean and needn't be a level. Weight in a distant band can pull a mark far out, and the centre too.", "The shares of the highest filled and the lowest empty state are means over any states that are degenerate with them. Those within 0.3 eV can differ, since a flatter band nearby can outweigh that state.", "The rest of the states lies in shells that aren't named, such as most elements' outer s, or in no orbital, as between the atoms. Most metals' empty p shells aren't projected on, so their neighbours' counts and shares take in part of that weight.", "The d shell of Ce is wide enough to take in part of the neighbours' states, so its weight in the filled states can be too high.", "These states are calculated without spin–orbit coupling, which would split Ce 4f.", "The remaining notes are on the crystal's structure and ground state.", "The gap of a halide in r²SCAN is typically 25 to 35% too narrow, by our tests."], "structure": {"cell": {"a": 6.22, "c": 7.673}, "sites": [["K", "2d", "1/3", "2/3", 0.112], ["Na", "2c", 0, 0, 0.2802], ["Ce", "2d", "1/3", "2/3", 0.6196], ["F", "6g", 0.0804, 0.39, 0.404], ["F", "6g", 0.1108, 0.3853, 0.8186]], "relaxed_in": "r²SCAN", "starting_structure": "a guess, made by putting other elements into another crystal's structure, and relaxing or resizing it with learned potentials"}, "values": {"filled_shells": {"K 3p": {"electrons_per_atom": 6.0, "centre_eV": -8.86, "lower_mark_eV": -8.9, "upper_mark_eV": -8.8}, "Ce 5d": {"electrons_per_atom": 1.2, "centre_eV": -2.2, "lower_mark_eV": -2.7, "upper_mark_eV": -1.2}, "Ce 4f": {"electrons_per_atom": 0.7, "centre_eV": -1.15, "lower_mark_eV": -2.0, "upper_mark_eV": -0.4}, "F 2p": {"electrons_per_atom": 5.5, "centre_eV": -1.06, "lower_mark_eV": -2.4, "upper_mark_eV": -0.2}}, "shares_within_0.3_eV_of_the_valence_band_top_percent": {"F 2p": 97, "Ce 4f": 1, "the rest": 2}, "shares_within_0.3_eV_of_the_conduction_band_bottom_percent": {"Ce 4f": 95, "F 2p": 4, "the rest": 1}, "shares_of_the_highest_filled_state_percent": {"F 2p": 96, "Ce 4f": 1, "the rest": 3}, "shares_of_the_lowest_empty_state_percent": {"Ce 4f": 99, "F 2p": 1}}, "ground_state": {"method": "r²SCAN", "program": "our DFT code", "energy_above_hull_meV_per_atom": 0, "magnetic_order": "none"}, "notes_on_the_results": {"notes": ["The highest energy at which K 3p holds most of the states is −8.77 eV, and the next band begins 5.95 eV above that."]}, "run_times": {"this_property": ["Our DFT code, r²SCAN single point with density of states (18 atoms, 100 k-points, 968-point k-mesh for the density of states): 48 s on 16 vCPUs (Intel Xeon)."]}}